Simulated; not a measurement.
{"formula": "Rb2Po5", "space_group": "C2/m", "property": "orbital make-up of the electronic states", "method": {"name": "r²SCAN+rVV10, with Löwdin's projections of the states", "program": "our DFT code", "known_error": "In our tests on 61 crystals, our DFT code and VASP agreed within 0.05 eV on a centre and 1 point on a share nine times in ten, but another choice of orbitals often changes a share by 10 to 60% of itself, and typically moves a centre by 0.1 eV, or by 0.3 for an early metal's d and 0.7 for a metal's p."}, "notes": ["Our DFT code projects the states on free atoms' orbitals, made orthogonal by Löwdin's method, and our own script averages over energy, so counts and shares are approximate.", "A shell's centre is the mean energy of the middle 80% of its filled states, over all its element's atoms, and its marks are the means around their 10% and 90% points. Its count includes its share of the bonds, so a formally empty shell has one too.", "Energies are from the Fermi level, and states are counted down to −17 eV. A shell may have gaps between its marks, so its centre is a mean and needn't be a level. Weight in a distant band can pull a mark far out, and the centre too.", "Densities of states are of both spins, and are converged to about 5%, except beside narrow peaks and in dips. Those at the Fermi level are averaged over about 0.1 eV, so beside a steep edge they take in its tail.", "The empty d shell of Rb isn't projected on, though those of Ca, Sr and Ba are. So the other atoms' figures take in part of that weight, and can read up to about a fifth higher than they would beside one of those three.", "The rest of the states lies in shells that aren't named, such as most elements' outer s, or in no orbital, as between the atoms. Most metals' empty p shells aren't projected on, so their neighbours' counts and shares take in part of that weight.", "These states are calculated without spin–orbit coupling, which would split Po 6p and Rb 4p.", "The remaining notes are on the crystal's structure and ground state.", "Nearly all the compounds of Po from which the hull is built are copies of like elements' compounds, so a missing competing phase is likelier than usual."], "caution": "The crystal's structure or ground state is in some doubt; see the notes after the results.", "values": {"filled_shells": {"Rb 4p": {"electrons_per_atom": 6.0, "centre_eV": -11.75, "lower_mark_eV": -11.9, "upper_mark_eV": -11.6}, "Po 6p": {"electrons_per_atom": 4.3, "centre_eV": -2.42, "lower_mark_eV": -4.6, "upper_mark_eV": -0.8}}, "states_at_the_fermi_level_per_eV_per_atom": 0.062, "mean_states_per_eV_per_atom_in_ranges_from_the_fermi_level": {"−1.5 to 0 eV": 0.64, "−0.3 to 0 eV": 0.08, "0 to 0.3 eV": 0.13, "0 to 1.5 eV": 0.33}, "shares_at_the_fermi_level_percent": {"Po 6p": 93, "the rest": 7}, "states_at_the_fermi_level_per_eV_per_atom_of_its_element": {"Po 6p": 0.082}}, "structure": {"cell": {"a": 11.728, "b": 9.295, "c": 6.135, "beta": 118.35}, "sites": [["Rb", "4i", 0.3098, 0, 0.6356], ["Po", "2a", 0, 0, 0], ["Po", "8j", 0.0989, 0.2505, 0.7775]], "relaxed_in": "r²SCAN+rVV10", "starting_structure": "a guess, made by putting other elements into another crystal's structure, with its cell estimated from like compounds, by learned potentials and a fit to DFT's volumes"}, "ground_state": {"method": "r²SCAN+rVV10", "program": "our DFT code", "energy_above_hull_meV_per_atom": 1, "magnetic_order": "none"}, "notes_on_the_results": {"notes": ["Within 1.5 eV of the Fermi level the density of states, per eV and atom and averaged over about 0.1 eV, is highest (1.07) at −1.40 eV. It stays above half of that from −2.63 to −0.48 eV, which reaches beyond those 1.5 eV. Within 1.5 eV of the Fermi level it is lowest (0.051) at −0.05 eV.", "The remaining notes are on the crystal's structure and ground state.", "The ground state's bands, in r²SCAN+rVV10, touch or overlap only slightly, and that functional can close a real gap."]}, "run_times": {"this_property": ["Our DFT code, r²SCAN+rVV10 single point with density of states (7 atoms, 175 k-points, 1,200-point k-mesh for the density of states): 25 s on 16 vCPUs (AMD EPYC)."]}}